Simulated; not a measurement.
{"property": "local vibrational modes of a defect", "host": "α-Al₂O₃", "formula": "Al2O3", "defect": "Si on a site of Al paired with an interstitial H", "symbol": "Si_Al–H_i", "charge": "-1", "space_group_of_the_host": "R-3c", "series": ["Local modes of an interstitial H paired with another defect, in α-Al₂O₃", "Local modes of Si_Al–H_i in α-Al₂O₃, by charge", "Local modes of Si_Al–H_i(-1) across hosts"], "method": "Every value is calculated by DFT, and not measured, in the plane-wave PAW program VASP 6.6.1, and is in the meta-GGA r²SCAN unless it's under another method's name. The cell has 80 sites, on the lattice of r²SCAN in our DFT code, with one mean-value k-point, a cutoff of 500 eV and the PAW files Al, H_GW, O_GW_new and Si. Its charge has a uniform background, and its forces no correction for that. Each run began with a rough one in PBEsol, from neutral atoms, whose mismatch in charge can set off a BRMIX warning there. The form and spin that it starts from were the lowest at this charge in HSE06, in a search of many sites, shapes and spins in our DFT code, on an earlier build, in which this charge is stable for some Fermi levels. That leaves out states whose carrier spreads into the host's bands. Such a search misses a lower form in about 4% of cases. r²SCAN relaxed that start, and moved each light atom (H#1 and Si#2) by ±0.02 Å along three axes. The other force constants began as the perfect supercell's in r²SCAN, with guessed springs for new bonds. Those that a local mode needs were then calculated, by further moves along it, until at least 95% of it lay along calculated moves. That analysis is by our own code. To compare methods, the screened hybrid HSE06 and the GGAs PBEsol and RPBE were each set to relax the defect in that cell, and to move it there along the highest of those modes, up to three (only the highest of a degenerate set), allowing for a small change in their shape. All keep that one lattice. Each method's own would change its values. A stretch's anharmonic levels solve Schrödinger's equation on r²SCAN's curve along that mode alone. That leaves out its coupling to bends, rotation and the neighbours' own motion, which matters most for H between two atoms or in a strong hydrogen bond. There is no dispersion term, spin–orbit coupling, temperature or zero-point expansion of the lattice.", "lab_check": "For modes of H, r²SCAN passed a check against 43 measured lines, mostly stretches, in Si, Ge, III–V and II–VI compounds and oxides. Taking the anharmonic fundamental where one is given, it was 3.3% off on average and 12% at worst, and its changes between defects in one host were 15% off, with the right sign in all 61 that were over 3%. Ten of those stretches have only a harmonic value, which was 5% too high on average. With the same anharmonic shifts, HSE06 was about 4% off (mostly too high), PBEsol 6% (mostly too low) and RPBE 3%. For modes of heavier atoms, r²SCAN passed a check against 45 measured lines in semiconductors, with none in an oxide. It found no mode for one. Its harmonic values of the rest were 2.0% off on average and 9% at worst, and its changes between defects in one host were 8% off, with the right sign in 269 of the 270 that were over 3%. HSE06 was about 2% off, and PBEsol and RPBE 3 to 4% too low. Over both H and heavier atoms, 45 isotope shifts were 4.6% off. Most of the measured lines were read in abstracts, reviews and tables, and no mode in a gap of the host's bands was among them.", "known_error": "In 95 defects in oxides, nitrides and other crystals with wide gaps, a cell of about twice this size changed local modes by 0.5% on average and 2.6% at most, but for one that relaxed otherwise. A 2×2×2 k-mesh changed those of about 120 defects by 0.2% on average and 3% at most. Harder PAW files at 950 eV changed 115 defects' modes by 0.5% on average and 7% at most. Moving every atom changed three defects' by at most 0.2%. A mode near a band's edge can count as local in one cell and not in another, and one can be missed if it's weakly localised, above all in a gap, or if it lies mostly on a displaced neighbour. Under 1,000 cm⁻¹ HSE06's values, which come from its forces, are now and then rough. ", "definitions": "A local mode here lies outside the perfect crystal's phonon bands (over 1% above their top, or in a gap and 2.5% clear of them), and has at least 30% of its kinetic energy on the light atoms and their neighbours. The defect's other atoms may have modes of their own, which are given apart, and only where they were calculated and lie over 2% above the bands. The point group is that of the atoms within about 3 Å of the defect, to 0.05 Å. Modes that it makes degenerate are given as one, at their mean, since the cell's shape and its k-points can split them, and can lower the point group too. Wavenumbers are harmonic unless they're called anharmonic, and are for each element's commonest isotope. Whether a mode shows in infrared absorption or Raman scattering isn't calculated. A light atom's force constants and own wavenumbers are with every other atom held, along its three principal axes, and aren't lines of a spectrum. Its quartiles are those of the wavenumbers among which its kinetic energy along that axis is shared once all atoms move. Inside the host's bands these are rough, since they rest mostly on the perfect crystal's force constants, and are no sharp lines. A small v is a vacancy.", "structure_in_r²SCAN": {"shape": "One H lies between the sites, with 1 Si at 1.40 Å, 1 Al at 1.77 Å and 4 O at 2.03 to 2.14 Å. One Si lies 0.62 Å from a 6-fold site of Al, with 1 H at 1.40 Å and 3 O at 1.80 Å. Those two atoms are 1.40 Å apart.", "point_group": "C3", "atoms_Å": {"H#1": "0.000 0.000 0.000", "Si#2": "0.001 0.001 1.403", "Al#3": "0.002 0.001 -1.774", "O#4": "0.981 1.497 1.177", "O#5": "0.806 -1.596 1.177", "O#6": "-1.785 0.104 1.177"}, "largest_force_left_eV/Å": 0.005}, "electrons_in_r²SCAN": {"net_spin_μB": 1, "moments_in_the_atoms'_spheres_μB": {"Si#2": 0.37, "O#4": 0.06, "O#5": 0.06, "O#6": 0.06}, "least_gap_within_one_spin_at_the_k_point_eV": 3.41, "energies_of_other_net_spins_above_it_unrelaxed_eV": {"3 μB": 7.02}}, "top_of_the_host's_phonon_bands_in_r²SCAN": "877 cm⁻¹, from the force constants of a perfect cell of 190 sites. Those lack the long-range field of the longest longitudinal optical waves, which may lie higher, or in a gap. Without that field a gap among the optical bands can also close, and a mode in it then isn't listed.", "local_modes": [{"r²SCAN_wavenumber_cm⁻¹": 2833, "degeneracy": 1, "lies": "223% above the host's phonon bands", "motion": "It mainly stretches Si#2–H#1.", "shares_of_its_kinetic_energy": {"H#1": 0.98}, "moves_for_a_longest_of_1": {"H#1": "0.00 0.00 -1.00"}, "changes_of_bonds_with_those_moves": {"H#1–Si#2": 1.03, "H#1–Al#3": -1.0}, "direction_of_H#1's_move": "0° from the c axis", "isotopes_in_r²SCAN": [{"change": "D in place of H at H#1", "wavenumber_cm⁻¹": 2026, "shift_cm⁻¹": -806.1, "ratio_of_H's_to_D's": 1.398}], "anharmonic_in_r²SCAN": {"fundamental_cm⁻¹": "not given, as the stretch pulls on the neighbours too hard for one coordinate to describe it, which makes its harmonic value rough too", "change_in_Si#2–H#1_in_Å_and_energy_in_eV": ["-0.281 1.619", "-0.140 0.335", "0.000 0.000", "0.140 0.250", "0.281 0.918", "0.421 1.994"]}, "by_method_cm⁻¹": {"r²SCAN": 2833, "HSE06": 2848, "PBEsol": 2681, "RPBE": 2732}, "methods'_range_as_%_of_their_mean": 6.0}, {"r²SCAN_wavenumber_cm⁻¹": 1320, "degeneracy": 2, "split_in_this_cell_into_cm⁻¹": [1322, 1317], "lies": "50% above the host's phonon bands", "motion": "H#1 moves across its bonds to Si#2 and Al#3: a bend, or wag.", "shares_of_its_kinetic_energy": {"H#1": 0.94}, "isotopes_in_r²SCAN": [{"change": "D in place of H at H#1", "wavenumber_cm⁻¹": 967, "shift_cm⁻¹": -352.3, "ratio_of_H's_to_D's": 1.364}], "by_method_cm⁻¹": {"r²SCAN": 1322, "HSE06": 1299, "PBEsol": 1249, "RPBE": 1283}, "methods'_range_as_%_of_their_mean": 5.7}], "light_atoms_in_r²SCAN": [{"atom": "H#1", "neighbours_Å": {"Si#2": 1.403, "Al#3": 1.774}, "angle_between_them_°": 180, "principal_axes": [{"axis": "0.00 0.00 1.00", "force_constant_eV/Å²": 29.1, "own_wavenumber_cm⁻¹": 2802, "quartiles_cm⁻¹": [2830, 2830, 2830]}, {"axis": "0.95 -0.32 0.00", "force_constant_eV/Å²": 6.11, "own_wavenumber_cm⁻¹": 1284, "quartiles_cm⁻¹": [1320, 1320, 1320]}, {"axis": "0.32 0.95 0.00", "force_constant_eV/Å²": 6.07, "own_wavenumber_cm⁻¹": 1279, "quartiles_cm⁻¹": [1320, 1320, 1320]}], "harmonic_zero_point_energy_saved_by_D_meV": 96}, {"atom": "Si#2", "neighbours_Å": {"H#1": 1.403, "O#4": 1.802, "O#5": 1.802, "O#6": 1.803}, "principal_axes": [{"axis": "0.00 0.00 1.00", "force_constant_eV/Å²": 33.5, "own_wavenumber_cm⁻¹": 571, "quartiles_cm⁻¹": [300, 380, 480]}, {"axis": "0.40 0.92 0.00", "force_constant_eV/Å²": 20.6, "own_wavenumber_cm⁻¹": 447, "quartiles_cm⁻¹": [290, 390, 520]}, {"axis": "0.92 -0.40 0.00", "force_constant_eV/Å²": 20.5, "own_wavenumber_cm⁻¹": 447, "quartiles_cm⁻¹": [290, 390, 520]}]}], "bonds_by_method_Å": {"H#1–Si#2": {"r²SCAN": 1.403, "HSE06": 1.403, "PBEsol": 1.43, "RPBE": 1.419}}, "host_crystal": {"primitive_cell_Å": ["-4.7596 0.0000 0.0000", "2.3798 -4.1219 0.0000", "-2.3798 1.3740 4.3321"], "supercell_matrices": {"80 sites": [[-2, -2, 0], [-2, 0, 0], [0, 0, -2]]}}, "run_times": ["r²SCAN relaxation, force constants and local modes, in VASP, in the small cell (81 atoms): 2,506 s on 16 vCPUs (AMD EPYC).", "HSE06 relaxation and displacements, in VASP, in the small cell (81 atoms): 1,382 s on 32 vCPUs (AMD EPYC).", "PBEsol relaxation and displacements, in VASP, in the small cell (81 atoms): 428 s on 16 vCPUs (AMD EPYC).", "RPBE relaxation and displacements, in VASP, in the small cell (81 atoms): 353 s on 16 vCPUs (AMD EPYC).", "r²SCAN single point at another spin, in VASP, in the small cell (81 atoms): 133 s on 16 vCPUs (Intel Xeon)."]}